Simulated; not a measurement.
{"material": "I-42d CuAlSe₂(101) on C2/c Y₂MoO₆(110)", "family": "junctions of semiconductors and insulators", "design": {"substrate": "Y2MoO6", "film": "CuAlSe2", "fit": 1}, "method": "One abrupt interface between two stoichiometric slabs in vacuum, at 0 K, with the film strained to the substrate. Indices are on the axes of each space group's standard setting. Each crystal was relaxed beforehand in r²SCAN+rVV10 in VASP. The learned potential PET-MAD ranked its faces and endings, and with D3 chose the arrangement, and but for magnetic metals and some other magnets set the film's thinning and inner displacements and each slab's far face, which DFT holds as they are. r²SCAN+rVV10 in our DFT code (PAW, 480 eV, dipole correction) relaxed up to 6 Å on each side of the interface, and the same atoms of each slab alone, for up to three pairs of endings. The values are those of the pair with the highest work of separation less the cost of its two cuts, which is the potential's less what the bare slabs gain in DFT. Band edges are those of the unstrained bulk crystals in HSE06, plus any spin–orbit shift from r²SCAN in VASP, lined up by the atoms' potentials in each slab's middle, and followed to the interface along any field there.", "check_against_measurements": {"summary": "The valence offsets were compared with published measurements on 103 pairs, whatever face was measured, and the conduction offsets on 40, many of them derived from measured gaps. They were 0.91 and 0.93 eV off (root mean square). Half of the valence offsets were within 0.38 eV, but 19 missed by over 1 eV, and the worst by 3.9 eV. Sorted afterwards, those with a face that is said to be made neutral by a partly filled plane, or with a warning of a field, did no better than predicting no change, and those with a gap of over 6 eV were about 1.2 eV off. The work and the dipole are unchecked. About a fifth of the library was added after this comparison: most of its magnets, ordered alloys and semimetals, every crystal of over 24 atoms, and those with Pr, Nd or a noble gas.", "properties": {"valence offset": {"bar": "missed, with a mean error in a change of 0.92 eV, against a bar of 0.35 and 1.76 for predicting no change", "least_change_taken_as_resolved": "0.95 eV"}, "conduction offset": {"bar": "missed, with a mean error in a change of 0.70 eV, against a bar of 0.35 and 1.42 for predicting no change", "least_change_taken_as_resolved": "0.95 eV"}}}, "known_limit": "Our DFT code often warns that a k-mesh, which is shifted off Γ, lacks the crystal's symmetry. For 107 bulk crystals with that warning, the HSE06 gaps were within 0.1 eV of VASP's. Its effect on the slabs is untested.", "warnings": ["Only those faces of Y₂MoO₆ that have small cells were tried, so it may have one of lower energy.", "Nothing tests how far the two crystals would react in time, or whether this interface could be grown. Other faces, endings or oxygen contents can give very different values."], "caution": "Some of these results are doubtful; see the notes after them.", "substrate": {"formula": "Y2MoO6", "space_group": "C2/c", "lattice_lengths_A": [16.307, 10.98, 5.335], "face": "(110)", "cells_in_the_ending": 1, "outer_planes_before_relaxing": "O, MoO at 1.2 Å, O at 1.5 Å, YO at 2.1 Å (the cut goes through a plane of YO₂, and leaves it partly filled, with O)", "on_the_relaxed_bare_face": "each element's outermost atom lies at a depth of 0.0 Å for O, 1.4 Å for Mo and 2.4 Å for Y", "hse06_gap_eV": 3.33, "r2scan_rvv10_gap_without_spin_orbit_coupling_eV": 2.3, "spin_orbit_coupling_included": true, "bare_ionisation_energy_eV": 7.86, "bare_electron_affinity_eV": 4.53}, "film": {"formula": "CuAlSe2", "space_group": "I-42d", "lattice_lengths_A": [5.575, 5.575, 11.013], "face": "(101)", "cells_in_the_ending": 1, "outer_planes_before_relaxing": "Se, Al at 0.6 Å, Se at 1.2 Å, Al at 1.9 Å", "on_the_relaxed_bare_face": "each element's outermost atom lies at a depth of 0.0 Å for Se, 1.2 Å for Al and 3.1 Å for Cu", "note": "The lattice lengths are the unstrained crystal's, and the bare levels the strained film's.", "hse06_gap_eV": 2.31, "r2scan_rvv10_gap_without_spin_orbit_coupling_eV": 1.52, "spin_orbit_coupling_included": true, "bare_ionisation_energy_eV": 5.96, "bare_electron_affinity_eV": 3.65}, "fit": "3 cells of CuAlSe₂(101) on 2 of Y₂MoO₆(110), with [13-1] along [1-12], in 101.3 Å² and 336 atoms; the film is strained by +3.1% and −4.9% in the plane and +1.0% along its normal", "values": {"valence_offset_eV": 2.21, "conduction_offset_eV": 1.19, "work_of_separation_J_per_m2": 0.64, "shortest_distance_across_A": 1.77, "interface_dipole_eV": 0.3, "alignment": "staggered (type II), with the lower conduction edge in Y₂MoO₆ and the higher valence edge in CuAlSe₂"}, "standard_errors": {}, "definitions": {"valence_offset_eV": "The film's valence edge less the substrate's.", "conduction_offset_eV": "The film's conduction edge less the substrate's.", "work_of_separation_J_per_m2": "The energy to part the interface into two relaxed slabs, with the film still strained.", "shortest_distance_across_A": "The shortest distance between an atom of the substrate and one of the film.", "interface_dipole_eV": "How far joining raises the film's levels against the substrate's, from where a common vacuum level puts them."}, "search": ["the learned potential PET-MAD, with D3's dispersion, relaxed 64 placings of 4 pairs of endings, and has a work of separation of 0.71 J/m² for this one", "Y₂MoO₆ ends, before relaxing and in one cell of its face, in O, MoO at 1.2 Å, O at 1.5 Å, YO at 2.1 Å (the cut goes through a plane of YO₂, and leaves it partly filled, with O)", "CuAlSe₂ ends, before relaxing and in one cell of its face, in Se, Al at 0.6 Å, Se at 1.2 Å, Al at 1.9 Å"], "other_endings": ["in the same DFT with Y₂MoO₆ ending in O, O₂ at 1.3 Å, Mo at 1.5 Å, YO₂ at 2.7 Å (the cut goes through a plane of YO₂, and leaves it partly filled, with O), which ranks 0.08 J/m² behind: valence offset +2.26 eV, conduction offset +1.23 eV, dipole −0.54 eV and work of separation 0.56 J/m², with a bare ionisation energy of 8.75 eV for Y₂MoO₆ and Al–O nearest across (its joined cell's furthest atom, of O, moved 1.39 Å; less sure, for charge in r²SCAN's own bands and a rearranged joined cell)", "in the same DFT with CuAlSe₂ ending in Cu, Se at 0.6 Å, Cu at 1.2 Å, Se at 1.9 Å, which ranks 0.27 J/m² behind: valence offset +2.16 eV, conduction offset +1.14 eV, dipole +0.14 eV and work of separation 0.33 J/m², with a bare ionisation energy of 5.84 eV for CuAlSe₂ and Cu–O nearest across (its joined cell's furthest atom, of O, moved 1.34 Å; less sure, for a rearranged joined cell)"], "bonding": "shortest distance across 1.77 Å (Al–O, the film's atom first); contacts within 1.17 times their covalent radii and 0.7 Å of both atoms' shortest: Al–O 2.0 per nm² at 1.77–1.79 Å, Se–Mo 1.0 per nm² at 2.87 Å, Se–Y 1.0 per nm² at 2.96 Å", "structure": {"cell_A": [[2.782, 9.493, 0.0], [-10.67, 0.0, 0.0], [0.0, 0.0, 67.2]], "symbols": "O Mo O O O Y O O Y O Mo O O O Y O O Y Y O O Y O O O Mo O Y O O Y O O O O Mo Mo O O O O Y O O Y O Mo O O O Y O O Y Y O O Y O O O Mo O Y O O Y O O O O Mo Mo O O O O Y O O Y O Mo O O O Y O O Y Y O O Y O O O Mo O Y O O Y O O O Mo O O Mo O O O Y O O Y O Mo O O O Y O O Y Y O O Y O O O Mo O Y O O Y O O O O Mo Mo O O O O Y O O Y O Mo O O O Y O O Y Y O O Y O O O Mo O Y O O Y O O O O Mo Mo O O O O Y O O Y O Mo O O O Y O O Y Y O O Y O O O Mo O Y O O Y O O O Mo O Cu Se Cu Se Al Se Al Se Cu Se Cu Se Al Se Al Se Cu Se Cu Se Al Se Al Se Cu Se Cu Se Al Se Al Se Cu Se Cu Se Al Se Al Se Cu Se Cu Se Al Se Al Se Cu Se Cu Se Al Se Al Se Cu Se Cu Se Al Se Al Se Cu Se Cu Se Al Se Al Se Cu Se Cu Se Al Se Al Se Cu Se Cu Se Al Se Al Se Cu Se Cu Se Al Se Al Se Cu Se Cu Se Al Se Al Se Cu Se Cu Se Al Se Al Se Cu Se Cu Se Al Se Al Se", "substrate_atoms": 216, "positions_from_the_learned_potential_A": [[-6.07, 0.04, 6.64], [-1.68, 0.22, 8.02], [-5.58, 8.56, 7.91], [-2.18, 1.96, 8.15], [-4.86, 2.31, 8.76], [-1.35, 3.81, 9.09], [-3.21, 9.16, 9.44], [-2.25, 5.72, 9.35], [-6.76, 7.72, 9.67], [-3.25, 0.47, 10.3], [-4.11, 2.05, 10.31], [-2.76, 3.23, 10.69], [-5.28, 3.98, 10.7], [-5.2, 7.28, 11.13], [-3.73, 5.59, 11.24], [-2.54, 7.54, 11.62], [-5.33, 1.56, 11.56], [-4.0, 9.14, 11.72], [-0.94, 3.43, 12.71], [-2.46, 1.56, 12.81], [-2.38, 5.01, 12.88], [-6.44, 6.96, 13.19], [-5.04, 5.25, 13.19], [-5.04, 8.71, 13.68], [-7.62, 9.39, 13.77], [-3.67, 1.02, 14.05], [-4.48, 2.62, 14.13], [-3.61, 4.89, 14.77], [-2.5, 6.86, 14.98], [-1.82, 3.26, 15.04], [-3.77, 8.6, 15.48], [-5.26, 6.72, 15.67], [-3.03, 0.78, 15.7], [-0.36, 1.17, 16.26], [-5.11, 4.16, 16.48], [-1.0, 2.81, 16.58], [-6.66, 6.61, 16.81], [-2.55, 5.26, 16.91], [-7.3, 8.25, 17.13], [-4.63, 8.65, 17.69], [-2.4, 2.7, 17.72], [-3.89, 0.82, 17.9], [-5.84, 6.16, 18.35], [-5.15, 2.56, 18.4], [-4.05, 4.54, 18.62], [-3.18, 6.81, 19.26], [-3.99, 8.41, 19.34], [-0.04, 0.03, 19.61], [-2.62, 0.72, 19.71], [-2.6, 4.18, 20.19], [-1.22, 2.46, 20.21], [-5.27, 4.42, 20.52], [-5.22, 7.86, 20.58], [-6.72, 6.01, 20.7], [-3.72, 0.27, 21.64], [-2.44, 7.91, 21.77], [-5.17, 1.87, 21.83], [-3.89, 3.83, 22.14], [-2.5, 2.1, 22.16], [-2.49, 5.56, 22.63], [-5.07, 6.25, 22.73], [-3.67, 7.37, 23.0], [-4.48, 8.97, 23.09], [-1.05, 1.75, 23.72], [-5.29, 3.72, 23.94], [-4.6, 0.12, 24.0], [-6.55, 5.46, 24.44], [-2.71, 3.58, 24.62], [-3.03, 7.13, 24.66], [-5.69, 7.52, 25.21], [-2.56, 1.02, 25.43], [-6.33, 9.16, 25.54], [-4.11, 3.47, 25.77], [-5.33, 2.12, 25.87], [-4.75, 5.11, 26.09], [-2.08, 5.51, 26.65], [-7.73, 9.05, 26.68], [-3.89, 7.18, 26.86], [-3.29, 3.02, 27.31], [-5.15, 8.91, 27.36], [-1.5, 1.39, 27.58], [-5.96, 3.66, 28.22], [-1.44, 5.27, 28.3], [-5.37, 6.38, 28.57], [-2.62, 7.07, 28.67], [-5.42, 1.03, 29.17], [-6.57, 8.83, 29.12], [-2.75, 1.28, 29.47], [-2.65, 4.71, 29.54], [-4.19, 2.87, 29.63], [-3.68, 6.63, 30.58], [-5.17, 4.73, 30.79], [-5.16, 8.21, 30.72], [-1.41, 0.72, 31.1], [-2.52, 8.49, 31.23], [-5.2, 2.3, 31.65], [-2.44, 3.12, 31.72], [-6.43, 4.21, 31.99], [-1.88, 5.81, 31.98], [-6.28, 8.06, 32.6], [-2.92, 0.61, 33.0], [-4.46, 6.61, 32.96], [-3.83, 2.52, 33.28], [-5.7, 3.96, 33.54], [-3.27, 4.5, 34.48], [-2.02, 7.0, 34.34], [-3.58, 6.25, 34.47], [-4.37, 7.43, 35.66], [-0.73, 0.04, 6.64], [-7.01, 0.22, 8.02], [-0.24, 8.56, 7.91], [-7.52, 1.96, 8.15], [0.48, 2.31, 8.76], [-6.69, 3.81, 9.09], [2.12, 9.16, 9.44], [-7.59, 5.72, 9.35], [-1.43, 7.72, 9.67], [-8.58, 0.47, 10.3], [-9.45, 2.05, 10.31], [-8.09, 3.23, 10.69], [0.05, 3.98, 10.7], [0.14, 7.28, 11.13], [1.61, 5.59, 11.24], [-7.88, 7.54, 11.62], [0.01, 1.56, 11.56], [1.33, 9.14, 11.72], [-6.27, 3.43, 12.71], [-7.79, 1.56, 12.81], [-7.72, 5.01, 12.88], [-1.1, 6.96, 13.19], [0.29, 5.25, 13.19], [0.3, 8.71, 13.68], [-2.28, 9.39, 13.77], [-9.0, 1.02, 14.05], [-9.82, 2.62, 14.13], [-8.94, 4.89, 14.77], [-7.84, 6.86, 14.98], [-7.15, 3.26, 15.04], [1.56, 8.6, 15.48], [0.08, 6.72, 15.67], [-8.36, 0.78, 15.7], [-5.69, 1.17, 16.26], [0.23, 4.16, 16.48], [-6.33, 2.81, 16.58], [-1.32, 6.61, 16.81], [-7.89, 5.26, 16.91], [-1.96, 8.25, 17.13], [0.7, 8.65, 17.69], [-7.73, 2.7, 17.72], [-9.22, 0.82, 17.9], [-0.51, 6.16, 18.35], [0.18, 2.56, 18.4], [1.28, 4.54, 18.62], [-8.51, 6.81, 19.26], [1.34, 8.41, 19.34], [-5.37, 0.03, 19.61], [-7.95, 0.72, 19.71], [-7.94, 4.18, 20.19], [-6.55, 2.46, 20.21], [0.07, 4.42, 20.52], [0.12, 7.86, 20.58], [-1.39, 6.01, 20.7], [-9.06, 0.27, 21.64], [-7.78, 7.91, 21.77], [0.16, 1.87, 21.83], [-9.22, 3.83, 22.14], [-7.84, 2.1, 22.16], [-7.82, 5.56, 22.63], [0.27, 6.25, 22.73], [1.67, 7.37, 23.0], [0.85, 8.97, 23.09], [-6.39, 1.75, 23.72], [0.05, 3.72, 23.94], [-9.93, 0.12, 24.0], [-1.22, 5.46, 24.44], [-8.04, 3.58, 24.62], [-8.36, 7.13, 24.66], [-0.36, 7.52, 25.21], [-7.89, 1.02, 25.43], [-1.0, 9.16, 25.54], [-9.44, 3.47, 25.77], [0.0, 2.12, 25.87], [0.59, 5.11, 26.09], [-7.41, 5.51, 26.65], [-2.4, 9.05, 26.68], [1.45, 7.18, 26.86], [-8.63, 3.02, 27.31], [0.18, 8.91, 27.36], [-6.83, 1.39, 27.58], [-0.62, 3.66, 28.22], [-6.77, 5.27, 28.3], [-0.04, 6.38, 28.57], [-7.95, 7.07, 28.67], [-0.08, 1.04, 29.18], [-1.24, 8.83, 29.13], [-8.08, 1.27, 29.46], [-7.97, 4.72, 29.56], [-9.5, 2.87, 29.64], [1.66, 6.65, 30.57], [0.26, 4.75, 30.8], [0.17, 8.23, 30.75], [-6.75, 0.71, 31.1], [-7.86, 8.51, 31.22], [0.09, 2.34, 31.68], [-7.77, 3.01, 31.67], [-1.01, 4.25, 32.0], [-7.27, 5.83, 32.04], [-0.94, 8.12, 32.62], [-8.25, 0.54, 32.97], [0.84, 6.64, 33.04], [-9.22, 2.38, 33.35], [-0.37, 4.07, 33.61], [-8.28, 4.33, 34.01], [-7.46, 7.16, 34.43], [-8.76, 5.99, 34.32], [1.06, 5.84, 35.9], [1.44, 7.55, 59.8], [-3.58, 2.36, 60.56], [-1.65, 2.33, 59.24], [-0.83, 0.05, 58.9], [-4.71, 2.46, 58.49], [-4.68, 0.2, 57.67], [0.39, 9.07, 57.12], [-4.04, 3.64, 56.47], [-1.78, 3.09, 55.89], [-1.67, 0.8, 55.19], [-10.06, 0.21, 54.64], [-5.45, 1.09, 53.93], [-3.18, 0.48, 53.35], [-9.25, 1.38, 52.69], [-2.49, 3.98, 52.09], [-2.43, 1.71, 51.45], [-0.14, 1.15, 50.87], [-6.24, 2.03, 50.17], [-3.97, 1.44, 49.61], [0.64, 2.31, 48.91], [1.21, 8.04, 48.33], [-3.15, 2.61, 47.67], [-0.88, 2.05, 47.07], [1.97, 9.26, 46.42], [-4.72, 2.38, 45.85], [-4.63, 0.09, 45.14], [0.42, 8.99, 44.59], [-3.93, 3.54, 43.88], [-1.67, 2.94, 43.3], [-1.54, 0.67, 42.64], [-9.94, 0.11, 42.04], [-5.36, 0.98, 41.42], [-3.09, 0.43, 40.7], [-9.16, 1.3, 40.13], [-2.44, 4.08, 39.5], [-2.08, 1.76, 38.98], [0.13, 0.98, 38.14], [-6.18, 1.77, 37.61], [-3.99, 1.02, 37.85], [-9.86, 2.35, 36.32], [-3.04, 4.39, 59.8], [-5.28, 8.69, 60.56], [-3.35, 8.66, 59.24], [-2.53, 6.38, 58.9], [-6.41, 8.79, 58.49], [-6.38, 6.53, 57.67], [-4.09, 5.91, 57.12], [-8.52, 0.47, 56.47], [-3.48, 9.42, 55.89], [-3.37, 7.13, 55.19], [-1.09, 6.54, 54.64], [-7.15, 7.42, 53.93], [-4.89, 6.81, 53.35], [-0.28, 7.71, 52.69], [-6.97, 0.82, 52.09], [-4.13, 8.03, 51.45], [-1.85, 7.48, 50.87], [-7.94, 8.36, 50.17], [-5.67, 7.76, 49.61], [-1.06, 8.64, 48.91], [-3.28, 4.88, 48.33], [-4.85, 8.94, 47.67], [-2.58, 8.38, 47.07], [-2.52, 6.1, 46.42], [-6.42, 8.71, 45.85], [-6.34, 6.42, 45.14], [-4.06, 5.83, 44.59], [-8.42, 0.38, 43.88], [-3.37, 9.27, 43.3], [-3.25, 7.0, 42.64], [-0.97, 6.44, 42.04], [-7.1, 7.32, 41.4], [-4.83, 6.73, 40.84], [-0.19, 7.61, 40.1], [-6.9, 0.62, 39.58], [-3.98, 7.82, 38.9], [-1.71, 7.32, 38.19], [-7.65, 8.24, 37.48], [-5.45, 7.27, 37.06], [-0.81, 8.72, 36.51], [-7.53, 1.22, 59.8], [0.91, 5.53, 60.56], [-7.83, 5.49, 59.24], [-7.02, 3.21, 58.9], [-0.23, 5.62, 58.49], [-0.2, 3.36, 57.67], [-8.58, 2.74, 57.12], [0.44, 6.8, 56.47], [-7.96, 6.26, 55.89], [-7.85, 3.97, 55.19], [-5.58, 3.37, 54.64], [-0.97, 4.25, 53.93], [-9.37, 3.65, 53.35], [-4.76, 4.54, 52.69], [2.0, 7.15, 52.09], [-8.61, 4.87, 51.45], [-6.33, 4.32, 50.87], [-1.76, 5.19, 50.17], [0.52, 4.6, 49.61], [-5.54, 5.48, 48.91], [-7.76, 1.71, 48.33], [1.33, 5.77, 47.67], [-7.06, 5.21, 47.07], [-7.0, 2.93, 46.42], [-0.24, 5.54, 45.85], [-0.15, 3.26, 45.14], [-8.54, 2.66, 44.59], [0.55, 6.71, 43.88], [-7.85, 6.1, 43.3], [-7.73, 3.83, 42.64], [-5.46, 3.27, 42.04], [-0.94, 4.17, 41.42], [-9.36, 3.54, 40.89], [-4.76, 4.44, 40.12], [-8.53, 7.14, 39.41], [-8.62, 4.78, 39.0], [-6.41, 4.0, 38.39], [-1.73, 5.09, 37.47], [0.58, 4.61, 37.08], [-5.95, 5.08, 36.43]], "relaxed_positions_A": [[-6.07, 0.04, 6.64], [-1.68, 0.22, 8.02], [-5.58, 8.56, 7.91], [-2.18, 1.96, 8.15], [-4.86, 2.31, 8.76], [-1.35, 3.81, 9.09], [-3.21, 9.16, 9.44], [-2.25, 5.72, 9.35], [-6.76, 7.72, 9.67], [-3.25, 0.47, 10.3], [-4.11, 2.05, 10.31], [-2.76, 3.23, 10.69], [-5.28, 3.98, 10.7], [-5.2, 7.28, 11.13], [-3.73, 5.59, 11.24], [-2.54, 7.54, 11.62], [-5.33, 1.56, 11.56], [-4.0, 9.14, 11.72], [-0.94, 3.43, 12.71], [-2.46, 1.56, 12.81], [-2.38, 5.01, 12.88], [-6.44, 6.96, 13.19], [-5.04, 5.25, 13.19], [-5.04, 8.71, 13.68], [-7.62, 9.39, 13.77], [-3.67, 1.02, 14.05], [-4.48, 2.62, 14.13], [-3.61, 4.89, 14.77], [-2.5, 6.86, 14.98], [-1.82, 3.26, 15.04], [-3.77, 8.6, 15.48], [-5.26, 6.72, 15.67], [-3.03, 0.78, 15.7], [-0.36, 1.17, 16.26], [-5.11, 4.16, 16.48], [-1.0, 2.81, 16.58], [-6.66, 6.61, 16.81], [-2.55, 5.26, 16.91], [-7.3, 8.25, 17.13], [-4.63, 8.65, 17.69], [-2.4, 2.7, 17.72], [-3.89, 0.82, 17.9], [-5.84, 6.16, 18.35], [-5.15, 2.56, 18.4], [-4.05, 4.54, 18.62], [-3.18, 6.81, 19.26], [-3.99, 8.41, 19.34], [-0.04, 0.03, 19.61], [-2.62, 0.72, 19.71], [-2.6, 4.18, 20.19], [-1.22, 2.46, 20.21], [-5.27, 4.42, 20.52], [-5.22, 7.86, 20.58], [-6.72, 6.01, 20.7], [-3.72, 0.27, 21.64], [-2.44, 7.91, 21.77], [-5.17, 1.87, 21.83], [-3.89, 3.83, 22.14], [-2.5, 2.1, 22.16], [-2.49, 5.56, 22.63], [-5.07, 6.25, 22.73], [-3.67, 7.37, 23.0], [-4.48, 8.97, 23.09], [-1.05, 1.75, 23.72], [-5.29, 3.72, 23.94], [-4.6, 0.12, 24.0], [-6.55, 5.46, 24.44], [-2.71, 3.58, 24.62], [-3.03, 7.13, 24.66], [-5.69, 7.52, 25.21], [-2.56, 1.02, 25.43], [-6.33, 9.16, 25.54], [-4.11, 3.47, 25.77], [-5.33, 2.12, 25.87], [-4.75, 5.11, 26.09], [-2.08, 5.51, 26.65], [-7.73, 9.05, 26.68], [-3.89, 7.18, 26.86], [-3.29, 3.02, 27.31], [-5.15, 8.91, 27.36], [-1.5, 1.39, 27.58], [-5.96, 3.66, 28.22], [-1.44, 5.27, 28.3], [-5.37, 6.38, 28.57], [-2.62, 7.07, 28.67], [-5.41, 1.04, 29.16], [-6.57, 8.83, 29.15], [-2.74, 1.27, 29.46], [-2.67, 4.71, 29.52], [-4.19, 2.85, 29.66], [-3.67, 6.61, 30.6], [-5.18, 4.72, 30.76], [-5.14, 8.21, 30.72], [-1.43, 0.72, 31.12], [-2.51, 8.5, 31.22], [-5.21, 2.31, 31.64], [-2.44, 3.12, 31.71], [-6.43, 4.21, 31.97], [-1.84, 5.84, 31.91], [-6.23, 8.07, 32.63], [-2.93, 0.61, 32.93], [-4.48, 6.54, 32.89], [-3.84, 2.51, 33.31], [-5.72, 3.94, 33.52], [-3.27, 4.48, 34.34], [-2.1, 6.95, 34.32], [-3.67, 6.22, 34.47], [-4.48, 7.68, 35.39], [-0.73, 0.04, 6.64], [-7.01, 0.22, 8.02], [-0.24, 8.56, 7.91], [-7.52, 1.96, 8.15], [0.48, 2.31, 8.76], [-6.69, 3.81, 9.09], [2.12, 9.16, 9.44], [-7.59, 5.72, 9.35], [-1.43, 7.72, 9.67], [-8.58, 0.47, 10.3], [-9.45, 2.05, 10.31], [-8.09, 3.23, 10.69], [0.05, 3.98, 10.7], [0.14, 7.28, 11.13], [1.61, 5.59, 11.24], [-7.88, 7.54, 11.62], [0.01, 1.56, 11.56], [1.33, 9.14, 11.72], [-6.27, 3.43, 12.71], [-7.79, 1.56, 12.81], [-7.72, 5.01, 12.88], [-1.1, 6.96, 13.19], [0.29, 5.25, 13.19], [0.3, 8.71, 13.68], [-2.28, 9.39, 13.77], [-9.0, 1.02, 14.05], [-9.82, 2.62, 14.13], [-8.94, 4.89, 14.77], [-7.84, 6.86, 14.98], [-7.15, 3.26, 15.04], [1.56, 8.6, 15.48], [0.08, 6.72, 15.67], [-8.36, 0.78, 15.7], [-5.69, 1.17, 16.26], [0.23, 4.16, 16.48], [-6.33, 2.81, 16.58], [-1.32, 6.61, 16.81], [-7.89, 5.26, 16.91], [-1.96, 8.25, 17.13], [0.7, 8.65, 17.69], [-7.73, 2.7, 17.72], [-9.22, 0.82, 17.9], [-0.51, 6.16, 18.35], [0.18, 2.56, 18.4], [1.28, 4.54, 18.62], [-8.51, 6.81, 19.26], [1.34, 8.41, 19.34], [-5.37, 0.03, 19.61], [-7.95, 0.72, 19.71], [-7.94, 4.18, 20.19], [-6.55, 2.46, 20.21], [0.07, 4.42, 20.52], [0.12, 7.86, 20.58], [-1.39, 6.01, 20.7], [-9.06, 0.27, 21.64], [-7.78, 7.91, 21.77], [0.16, 1.87, 21.83], [-9.22, 3.83, 22.14], [-7.84, 2.1, 22.16], [-7.82, 5.56, 22.63], [0.27, 6.25, 22.73], [1.67, 7.37, 23.0], [0.85, 8.97, 23.09], [-6.39, 1.75, 23.72], [0.05, 3.72, 23.94], [-9.93, 0.12, 24.0], [-1.22, 5.46, 24.44], [-8.04, 3.58, 24.62], [-8.36, 7.13, 24.66], [-0.36, 7.52, 25.21], [-7.89, 1.02, 25.43], [-1.0, 9.16, 25.54], [-9.44, 3.47, 25.77], [0.0, 2.12, 25.87], [0.59, 5.11, 26.09], [-7.41, 5.51, 26.65], [-2.4, 9.05, 26.68], [1.45, 7.18, 26.86], [-8.63, 3.02, 27.31], [0.18, 8.91, 27.36], [-6.83, 1.39, 27.58], [-0.62, 3.66, 28.22], [-6.77, 5.27, 28.3], [-0.04, 6.38, 28.57], [-7.95, 7.07, 28.67], [-0.08, 1.04, 29.17], [-1.24, 8.82, 29.16], [-8.08, 1.26, 29.44], [-7.98, 4.72, 29.53], [-9.51, 2.85, 29.67], [1.66, 6.64, 30.6], [0.28, 4.73, 30.79], [0.18, 8.23, 30.75], [-6.74, 0.71, 31.09], [-7.83, 8.51, 31.23], [0.08, 2.34, 31.68], [-7.77, 3.02, 31.62], [-1.01, 4.26, 31.99], [-7.27, 5.83, 32.01], [-0.96, 8.1, 32.66], [-8.22, 0.56, 32.91], [0.85, 6.65, 32.99], [-9.2, 2.38, 33.34], [-0.35, 4.11, 33.59], [-8.25, 4.32, 33.95], [-7.44, 7.16, 34.38], [-8.73, 5.99, 34.24], [1.11, 5.87, 35.82], [1.56, 7.59, 59.66], [-3.46, 2.4, 60.43], [-1.53, 2.36, 59.1], [-0.71, 0.08, 58.76], [-4.59, 2.49, 58.35], [-4.56, 0.23, 57.53], [0.51, 9.11, 56.98], [-3.92, 3.67, 56.33], [-1.66, 3.13, 55.75], [-1.55, 0.84, 55.05], [-9.94, 0.24, 54.5], [-5.33, 1.12, 53.79], [-3.07, 0.52, 53.21], [-9.13, 1.41, 52.55], [-2.37, 4.02, 51.95], [-2.31, 1.74, 51.31], [-0.03, 1.19, 50.74], [-6.12, 2.07, 50.03], [-3.85, 1.47, 49.47], [0.76, 2.35, 48.77], [1.33, 8.08, 48.19], [-3.03, 2.64, 47.53], [-0.76, 2.08, 46.93], [2.08, 9.3, 46.28], [-4.6, 2.42, 45.71], [-4.52, 0.13, 45.0], [0.54, 9.03, 44.45], [-3.82, 3.58, 43.74], [-1.55, 2.97, 43.16], [-1.43, 0.71, 42.5], [-9.82, 0.15, 41.9], [-5.25, 1.02, 41.26], [-2.98, 0.47, 40.57], [-9.02, 1.34, 39.99], [-2.33, 4.13, 39.42], [-1.98, 1.8, 38.85], [0.21, 0.99, 38.07], [-6.02, 1.84, 37.37], [-3.87, 0.99, 37.76], [-9.81, 2.38, 36.23], [-2.92, 4.42, 59.66], [-5.16, 8.73, 60.43], [-3.23, 8.69, 59.1], [-2.42, 6.41, 58.76], [-6.3, 8.82, 58.35], [-6.26, 6.56, 57.53], [-3.98, 5.94, 56.98], [-8.4, 0.51, 56.33], [-3.36, 9.45, 55.75], [-3.25, 7.17, 55.05], [-0.98, 6.57, 54.5], [-7.03, 7.45, 53.79], [-4.77, 6.85, 53.21], [-0.16, 7.74, 52.55], [-6.85, 0.85, 51.95], [-4.01, 8.07, 51.31], [-1.73, 7.52, 50.74], [-7.83, 8.39, 50.03], [-5.55, 7.8, 49.47], [-0.94, 8.68, 48.77], [-3.16, 4.91, 48.19], [-4.74, 8.97, 47.53], [-2.46, 8.41, 46.93], [-2.4, 6.13, 46.28], [-6.3, 8.74, 45.71], [-6.22, 6.46, 45.0], [-3.94, 5.86, 44.45], [-8.3, 0.41, 43.74], [-3.25, 9.3, 43.16], [-3.13, 7.03, 42.5], [-0.85, 6.47, 41.9], [-6.99, 7.36, 41.25], [-4.72, 6.8, 40.71], [-0.09, 7.65, 39.95], [-6.76, 0.71, 39.39], [-3.88, 7.9, 38.75], [-1.62, 7.33, 38.07], [-7.61, 8.28, 37.31], [-5.37, 7.51, 36.9], [-0.71, 8.72, 36.36], [-7.41, 1.26, 59.66], [1.03, 5.56, 60.43], [-7.71, 5.53, 59.1], [-6.9, 3.25, 58.76], [-0.11, 5.66, 58.35], [-0.08, 3.4, 57.53], [-8.46, 2.78, 56.98], [0.56, 6.83, 56.33], [-7.84, 6.29, 55.75], [-7.73, 4.0, 55.05], [-5.46, 3.41, 54.5], [-0.85, 4.29, 53.79], [-9.25, 3.68, 53.21], [-4.64, 4.58, 52.55], [2.11, 7.18, 51.95], [-8.49, 4.91, 51.31], [-6.21, 4.35, 50.74], [-1.64, 5.23, 50.03], [0.63, 4.64, 49.47], [-5.42, 5.51, 48.77], [-7.64, 1.75, 48.19], [1.45, 5.81, 47.53], [-6.95, 5.25, 46.93], [-6.88, 2.97, 46.28], [-0.12, 5.58, 45.71], [-0.03, 3.29, 45.0], [-8.43, 2.7, 44.45], [0.67, 6.74, 43.74], [-7.74, 6.14, 43.16], [-7.61, 3.87, 42.5], [-5.34, 3.31, 41.9], [-0.79, 4.21, 41.27], [-9.2, 3.61, 40.71], [-4.63, 4.5, 39.99], [-8.43, 7.19, 39.3], [-8.42, 4.83, 38.81], [-6.19, 4.04, 38.23], [-1.67, 5.1, 37.34], [0.65, 4.63, 37.02], [-5.65, 5.25, 36.3]], "largest_force_eV_per_A": 0.027}, "notes_on_the_results": {"warnings": ["Y₂MoO₆'s bare levels, and so the dipole, are those of its partly filled plane, and may be far from a real surface's. So may the line-up, where the crystals hardly bond.", "The joined cell has rearranged, moving an atom of O in Y₂MoO₆ by 1.9 Å, and another search could end elsewhere."]}, "run_times": ["structure search with the learned potential PET-MAD and D3 (336 atoms): 1,602 s on 16 vCPUs (AMD EPYC).", "r²SCAN+rVV10 potentials and edges of a bulk crystal in our DFT code, 2 runs (8 to 36 atoms): 7 to 29 s each on 16 vCPUs (AMD EPYC, Intel Xeon).", "HSE06 band edges of a bulk crystal in our DFT code (36 atoms): 14 s on 60 vCPUs (AMD EPYC).", "HSE06 band edges of a bulk crystal in our DFT code (8 atoms): 10 s on 16 vCPUs (AMD EPYC).", "r²SCAN+rVV10 relaxation of a slab in our DFT code, 8 runs (120 to 336 atoms): 144 to 4,690 s each on 16 vCPUs (AMD EPYC, Intel Xeon).", "r²SCAN+rVV10 single point of a slab in our DFT code, 7 runs (120 to 336 atoms): 66 to 1,689 s each on 16 vCPUs (AMD EPYC, Intel Xeon)."]}